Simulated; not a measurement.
{"property": "segregation of a dopant, solute or vacancy to a planar fault", "host": "Al3Sc", "host_structure": "L1₂", "fault": "antiphase boundary on (1 1 1), with a shift of 1/2[1 -1 0]", "guest": "Ru on a site of Al", "series": ["Guests on sites of Al at the antiphase boundary on (1 1 1), with a shift of 1/2[1 -1 0] in L1₂ Al3Sc"], "definition": "A segregation energy is that of the cell with the guest at a site, less that with it at the reference, 10.6 Å from the fault's middle. A negative one means that the fault binds the guest.", "method": "r²SCAN in VASP 6.6.1, with plane waves and PAW, in a fixed periodic cell of 120 sites, in which the faults lie 24 Å apart and the guest 10.0 Å from its images. The learned potential PET-MAD, which knows no charge, relaxed 15 starts, with the guest or its neighbours pushed off each site. r²SCAN relaxed every atom, from each ideal site and from a form off it, with no shake to break a start's symmetry. It took the PAW files Sc_sv, Al and Ru_pv, and our own optimiser moved the atoms. Any Bader charges are critic2's, on VASP's grid, and any moments are within the PAW spheres. The plane waves had a cutoff of 350 eV, with Gaussian smearing of 0.2 eV, and energies are taken to zero width. It was relaxed on 3×3×1 k-points, and its energy is on 7×7×2. Each final structure was run with and without spin, on the coarser mesh, and the lower state kept. PBEsol and RPBE repeated the main sites as single points on r²SCAN's structures, at 350 and 350 eV. The structures were scaled by 0.997 for PBEsol and 1.012 for RPBE, which brings the pure host to that functional's own volume. There is no spin–orbit coupling, and no vibration or temperature. Neighbours are listed out to 3.52 Å, or to 1.22 times the nearest one's distance if that is more. The clean fault's and the perfect crystal's values are from smaller cells, with their own meshes and cutoffs.", "known_errors": "These segregation energies haven't been checked against measurements. Wider or longer cells, or denser k-meshes, moved the energies of ten substitutional solutes in nonmagnetic elemental metals by 0.005 eV (5%) on average, and at most by 0.02. Larger cells weren't tried in compounds. A search with three times the starts and no symmetry changed one of 13 cases drawn at random, none of them an interstitial, by over 0.01 eV. That was Ni in TiN, by 0.06, which can leave its site in several directions. A metal's expansion is an estimate, corrected by the finer mesh's stress and a guessed stiffness, and can differ by 0.05 Å from its relaxed structure's. Any checks and tests that are quoted were made in another program, our DFT code, on like cells. On six nonmagnetic solutes in metals, the two programs' segregation energies differed on average by 0.005 eV (6%) in r²SCAN, and 0.006 (9%) in PBEsol and RPBE.", "segregation_energy_on_the_site_nearest_the_fault's_middle_eV": {"r2SCAN": 0.073, "PBEsol": 0.097, "RPBE": 0.128}, "agreement": "The methods agree on the sign. They span 0.055, or 55% of their mean size.", "lowest_site_near_the_fault": {"height_ang": -1.1, "segregation_energy_eV": {"r2SCAN": -0.326, "PBEsol": -0.256, "RPBE": -0.23}}, "sites": [{"height_ang": -1.05, "segregation_energy_eV": {"r2SCAN": 0.073, "PBEsol": 0.097, "RPBE": 0.128}, "r2SCAN": {"without_the_guest": {"neighbours_ang": "1 Al at 2.795, 2 Al at 2.882, 1 Sc at 2.892, 2 Al at 2.897, 1 Sc at 2.900, 1 Al at 2.917, 1 Al at 2.965, 1 Sc at 2.984, 1 Al at 2.989, 1 Sc at 3.034"}, "neighbours_ang": "1 Al at 2.724, 1 Al at 2.747, 1 Al at 2.757, 1 Al at 2.782, 1 Al at 2.801, 1 Al at 2.812, 2 Al at 2.825, 1 Sc at 2.876, 1 Sc at 2.894, 1 Sc at 2.950, 1 Sc at 3.034", "move_off_the_site_ang": 0.05, "bader_charge_e": -2.5, "segregation_on_the_coarser_mesh_eV": 0.025}}, {"height_ang": -1.1, "segregation_energy_eV": {"r2SCAN": -0.326, "PBEsol": -0.256, "RPBE": -0.23}, "r2SCAN": {"without_the_guest": {"neighbours_ang": "1 Al at 2.862, 2 Al at 2.881, 2 Sc at 2.893, 2 Al at 2.898, 2 Al at 2.917, 1 Sc at 2.929, 2 Al at 2.946"}, "neighbours_ang": "1 Al at 2.546, 2 Al at 2.572, 2 Al at 2.802, 2 Al at 2.837, 2 Sc at 2.975, 2 Al at 3.235, 1 Sc at 3.260", "move_off_the_site_ang": 0.45, "bader_charge_e": -2.8, "segregation_on_the_coarser_mesh_eV": -0.397}}, {"height_ang": -3.53, "segregation_energy_eV": {"r2SCAN": 0.198}, "r2SCAN": {"without_the_guest": {"neighbours_ang": "1 Sc at 2.831, 1 Al at 2.870, 1 Al at 2.880, 3 Sc at 2.888, 2 Al at 2.897, 1 Al at 2.904, 1 Al at 2.909, 1 Al at 2.946, 1 Al at 2.965"}, "neighbours_ang": "1 Al at 2.749, 1 Al at 2.756, 1 Al at 2.761, 1 Al at 2.774, 3 Al at 2.788, 1 Sc at 2.811, 1 Al at 2.863, 1 Sc at 2.921, 2 Sc at 2.931", "move_off_the_site_ang": 0.02, "bader_charge_e": -2.4, "segregation_on_the_coarser_mesh_eV": 0.174}}, {"height_ang": -10.62, "role": "the reference", "stands_at_eV": 0.0, "r2SCAN": {"without_the_guest": {"neighbours_ang": "1 Sc at 2.883, 5 Al at 2.890, 3 Sc at 2.890, 3 Al at 2.895"}, "neighbours_ang": "6 Al at 2.758, 1 Al at 2.760, 1 Al at 2.768, 1 Sc at 2.918, 2 Sc at 2.938, 1 Sc at 2.943", "move_off_the_site_ang": 0.01, "bader_charge_e": -2.6}}, {"height_ang": -10.62, "segregation_energy_eV": {"r2SCAN": -0.001}, "r2SCAN": {"without_the_guest": {"neighbours_ang": "1 Sc at 2.883, 4 Al at 2.889, 3 Sc at 2.889, 4 Al at 2.894"}, "neighbours_ang": "6 Al at 2.758, 2 Al at 2.764, 1 Sc at 2.918, 1 Sc at 2.931, 2 Sc at 2.938", "move_off_the_site_ang": 0.0, "bader_charge_e": -2.6, "segregation_on_the_coarser_mesh_eV": -0.011}}], "relaxation_volume_at_the_reference_from_the_cell's_pressure_r2SCAN_ang3": -3.0, "clean_fault_r2SCAN": {"energy_mJ_per_m2": 604, "expansion_along_the_normal_ang": 0.19, "volume_for_each_site_ang3": 17.21}, "perfect_crystal_r2SCAN": {"space_group": "Pm-3m (221)", "unstrained_cell_to_which_the_indices_refer": {"a_ang": 4.086, "b_ang": 4.086, "c_ang": 4.086, "alpha": 90.0, "beta": 90.0, "gamma": 90.0}, "bulk_modulus_at_fixed_shape_and_sites_GPa": 94}, "structures_r2SCAN": {"about": "The atoms are those nearest the guest, in Å from it, with z along the fault's normal.", "cell_ang": [[8.668, -5.004, 0.0], [0.0, 10.009, 0.0], [-1.323, -0.764, 23.809]], "at_a_height_of_-1.05_ang": ["Ru 0.000 0.000 0.000", "Al 2.723 -0.030 -0.060", "Al -1.338 -0.790 2.266", "Al 1.414 -0.797 2.228", "Al -2.782 0.020 0.026", "Al 1.398 -2.427 0.016", "Al 0.027 -1.609 -2.306", "Al 1.371 0.770 -2.346", "Al -1.432 2.436 0.036", "Sc 1.424 2.496 -0.124", "Sc -1.446 -2.504 -0.104", "Sc -1.485 0.833 -2.409", "Sc 0.043 1.706 2.509", "Al 0.063 -3.332 2.366", "Al -2.859 1.745 2.361", "Al 2.858 -1.691 -2.432", "Al -0.037 3.341 -2.423", "Al 2.952 1.718 2.355", "Al -2.933 -1.688 -2.406", "Al -4.240 -0.793 2.357", "Al 4.316 2.483 0.049", "Sc 4.309 -2.503 -0.153", "Sc 4.295 0.807 -2.407", "Al 2.864 3.306 -2.421", "Al -0.005 -5.000 0.015", "Al -1.399 4.199 2.365", "Al -2.897 3.339 -2.410", "Sc 1.429 -4.187 -2.406", "Sc -2.825 -3.304 2.553", "Al -0.015 1.653 -4.764"], "at_the_reference": ["Ru 0.000 0.000 0.000", "Al 2.755 -0.006 -0.005", "Al 1.380 -2.387 -0.006", "Al -1.387 2.383 -0.001", "Al 1.380 0.789 -2.254", "Al 0.001 -1.595 -2.250", "Al -2.759 0.003 0.003", "Al -0.010 1.596 2.252", "Al -1.393 -0.797 2.255", "Sc 1.459 -0.847 2.380", "Sc 1.466 2.545 -0.004", "Sc -1.472 0.844 -2.398", "Sc -1.475 -2.547 -0.003", "Al 2.889 -1.672 -2.363", "Al 2.889 1.674 2.365", "Al -0.006 3.345 -2.365", "Al -2.901 1.670 2.362", "Al -0.011 -3.347 2.366", "Al -2.902 -1.676 -2.365", "Sc 1.437 -0.834 -4.703", "Sc -1.456 4.156 2.343", "Al 1.437 0.843 4.705", "Al 2.873 3.321 -2.374", "Sc 4.322 0.823 -2.359", "Sc -4.333 -0.825 2.342", "Al -2.881 -3.322 2.370", "Al -0.007 -1.666 4.710", "Al 2.882 -3.334 2.352", "Sc 1.445 -4.162 -2.358", "Al -2.889 3.333 -2.356"]}, "run_times": ["r²SCAN relaxation of the perfect crystal, in VASP (4 atoms): 449 s on 16 vCPUs (AMD EPYC).", "a search of a boundary's structures on the learned potential PET-MAD (40 atoms): 44 s on 16 vCPUs (AMD EPYC).", "r²SCAN relaxation of a fault, with single points of it and of the perfect crystal, in VASP (40 atoms): 6,712 s on 32 vCPUs (AMD EPYC).", "a search of a guest's sites and forms on the learned potential PET-MAD (120 atoms): 42 s on 16 vCPUs (AMD EPYC).", "r²SCAN runs of the wide cell without a guest, in VASP, 2 runs (120 atoms): 3,508 to 8,049 s each on 32 vCPUs (AMD EPYC).", "r²SCAN relaxation and single point of a guest at one site, in VASP, 10 runs (120 atoms): 3,872 to 15,482 s each on 32 vCPUs (AMD EPYC, Intel Xeon).", "PBEsol search for the perfect crystal's volume, in VASP (4 atoms): 79 s on 16 vCPUs (AMD EPYC).", "PBEsol single points on r²SCAN's structures, in VASP, 3 runs (120 atoms): 3,543 to 5,085 s each on 32 vCPUs (AMD EPYC).", "RPBE search for the perfect crystal's volume, in VASP (4 atoms): 104 s on 16 vCPUs (AMD EPYC).", "RPBE single points on r²SCAN's structures, in VASP, 3 runs (120 atoms): 2,789 to 7,149 s each on 32 vCPUs (AMD EPYC)."]}